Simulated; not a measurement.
{"property": "cleavage", "host": "LiF", "host_structure": "rock-salt", "plane": "(1 1 0)", "series": ["The cleavage of rock-salt LiF", "The cleavage of rock-salt crystals on (1 1 0)"], "definition": "The work of separation is the energy to part the crystal at a cut, per unit area, and so is the sum of the two new faces' energies. The rigid one moves the two sides apart with no atom relaxed, and the traction is its slope with the opening. The cut is the one with the lowest relaxed work that was found in the plane's own cell, and the lowest work also counts any wider cell that was searched. Griffith's toughness is the stress intensity at which a sharp mode-I crack on this plane releases the lowest work, by anisotropic elasticity in plane strain. It is given as a range over the directions of the crack's front. It leaves out lattice trapping and plastic flow, so a ductile metal's real toughness is far higher. The z axis is the plane's normal, so a slab's upper face is (1 1 0).", "method": "r²SCAN in VASP 6.6.1 (a patched build), on 22 atoms that are 15.5 Å thick, in a cell of 2.82 × 3.99 Å, with about 12.5 Å of vacuum once they're apart. The learned potential PET-MAD ranked 2 cuts of the plane's own cell, and searched the lowest for other forms, in 34 relaxations from shakes and bursts of heat. It searched 3 doubled cells and the 2×2 one likewise, for reconstructions and stepped cuts, in 4820 more. r²SCAN then relaxed the starts that are listed, and every value and structure here is DFT's. No atom was added or removed, and a reconstruction of a longer period would be missed. Proposed forms in which a layer peels off were left out, since in a metastable crystal they begin another phase. So were clean faces on which the search's heat or hard shakes had put an atom on another element's site, or sunk one metal below another, which takes diffusion. The slab's middle, with 6 of its atoms, was held as in the crystal. The rest was relaxed on 18 k-points, and the energy is on 48 k-points, with Gaussian smearing of 0.07 eV and, where its faces differ, a dipole correction. A relaxation had that only if the slab has a gap and its two vacuum levels differ by over 1 eV. The closed cell has the same points in the plane, and its cut was opened by lengthening its third vector, with fewer points along that as it opens. All values are from plane waves to 600 eV and the PAW datasets Li_sv_GW and F_GW_new. Stresses were corrected for the basis's Pulay stress. Moments, parallel on each face, were tried on the atoms that lose bonds, in the rigid cut and in any low slab with a gap under 0.6 eV. A magnetic state is given if it's over 4 meV lower, so where moments are just setting in, a traction can be too high by a few per cent of the peak. PBEsol and r²SCAN+rVV10 repeated the key energies, and the traction at r²SCAN's peak, as single points on its structures, strained to their own lattices, but for r²SCAN+rVV10, which is on r²SCAN's. HSE06 repeated the relaxed work on the unstrained structures and 18 k-points, with r²SCAN's change to the finer mesh added. The other functionals had the starting moments of r²SCAN's magnetic states, and tried no others. Bader's charges are from critic2. Neighbours are listed out to 2.43 Å, or to 1.22 times the nearest one's distance if that is more, and gaps are those on the k-mesh. There is no spin–orbit coupling, zero-point motion or temperature.", "known_errors": "On the cases calculated so far, the main method missed its check against published measurements, most of them taken from abstracts or at second hand: Griffith's toughness was off by 31% (0.18 MPa√m) at the median of 37 measured planes of brittle crystals, and too low in 25, and the order was right in 92% of the pairs whose measurements differ by over 30%. The plane of lowest toughness was one that is seen to cleave most readily in 36 of 47 crystals. In a sample of planes, a finer k-mesh or a thicker slab moved the work by under 1%, but by 3% where a face reconstructs deeply. Single points in a second code, our DFT code, on the same structures gave most works within 2%, and all within about 4%. With dispersion a slab still attracts its images: twice the vacuum raised such functionals' works by up to 0.013 J/m², which is 3% of a layered crystal's. A harder search of the wider cells was then added wherever a wider form competes, except in metallic elements, but such a plane may have a still lower one. The traction is that of the cut of the lowest rigid work, and on the learned potential another cut's peak is over 10% lower in 4% of planes.", "rigid_work_of_separation_J_per_m2": {"r2SCAN": 2.1, "PBEsol": 1.887, "r2SCAN+rVV10": 2.34}, "relaxed_work_of_separation_J_per_m2": {"r2SCAN": 1.903, "PBEsol": 1.673, "r2SCAN+rVV10": 2.14, "HSE06": 1.632}, "relaxed_work_of_separation_in_a_wider_cell_J_per_m2": {"r2SCAN": 1.436, "PBEsol": 1.204, "r2SCAN+rVV10": 1.692, "HSE06": 1.129}, "agreement_on_the_lowest_work": "The methods span 0.563 J/m², or 41% of their mean size.", "peak_traction_GPa": {"r2SCAN": 15.3, "PBEsol": 13.8, "r2SCAN+rVV10": 16.3}, "agreement_on_the_traction": "The methods span 2.5 GPa, or 17% of their mean size.", "opening_at_the_peak_r2SCAN_ang": 0.55, "Griffith_toughness_r2SCAN_MPa_sqrt_m": [0.456, 0.478], "stiffness_along_the_normal_r2SCAN_GPa": 169, "cut": {"bonds_broken_in_the_cell": "4 Li–F of 1.99 Å", "outermost_atoms": "1 Li + 1 F on both faces", "gap_between_its_atomic_planes_ang": 1.41, "bonds_broken_per_nm2": 35.5, "rigid_work_per_broken_bond_r2SCAN_eV": 0.37}, "perfect_crystal_r2SCAN": {"space_group": "Fm-3m (225)", "conventional_cell_to_which_the_indices_refer": {"a_ang": 3.989}, "gap_eV": 10.31, "atoms": [{"element": "Li", "neighbours_ang": "6 F at 1.995", "bader_charge_e": 0.91}, {"element": "F", "neighbours_ang": "6 Li at 1.995", "bader_charge_e": -0.91}]}, "rigid_opening_r2SCAN": {"columns": ["opening_ang", "energy_J_per_m2", "traction_GPa", "gap_eV"], "rows": ["0 | 0.0 | 0.08 | 10.32", "0.15 | 0.071 | 8.93 | 10.05", "0.3 | 0.239 | 13.2 | 9.71", "0.45 | 0.454 | 15.0 | 9.29", "0.55 | 0.605 | 15.3 | 9.0", "0.6 | 0.681 | 15.3 | 8.85", "0.8 | 0.969 | 13.6 | 8.27", "1.05 | 1.277 | 10.9 | 7.63", "1.4 | 1.588 | 7.18 | 6.94", "1.9 | 1.856 | 3.56 | 6.32", "2.6 | 2.019 | 1.36 | 5.92", "3.6 | 2.085 | 0.38 | 5.83", "apart | 2.103 | – | 6.26"]}, "starts_on_the_coarser_mesh_r2SCAN": [{"start": "the rigid cut", "work_J_per_m2": 1.9, "ended": "as the one given"}, {"start": "a shake of the best", "work_J_per_m2": 1.9}, {"start": "the potential's lowest", "cells": 2, "cut": "another, which is stepped", "work_J_per_m2": 1.44, "ended": "as the one given"}, {"start": "a shake of the best", "cells": 2, "cut": "another, which is stepped", "work_J_per_m2": 1.43}], "relaxed_slab_r2SCAN": {"slab_gap_eV": 6.91, "ionisation_energy_of_the_highest_filled_level_which_may_be_a_surface_state_eV": 7.52, "outermost_atoms_of_either_face": [{"element": "F", "depth_ang": 0.0, "moved_outwards_ang": -0.04, "moved_sideways_ang": 0.0, "neighbours_ang": "2 Li at 1.916, 2 Li at 1.998", "bader_charge_e": -0.91}, {"element": "Li", "depth_ang": 0.11, "moved_outwards_ang": -0.15, "moved_sideways_ang": 0.0, "neighbours_ang": "2 F at 1.880, 2 F at 1.998", "bader_charge_e": 0.92}, {"element": "Li", "depth_ang": 1.3, "moved_outwards_ang": 0.08, "moved_sideways_ang": 0.0, "neighbours_ang": "2 F at 1.916, 2 F at 1.996, 2 F at 2.055", "bader_charge_e": 0.91}, {"element": "F", "depth_ang": 1.36, "moved_outwards_ang": 0.02, "moved_sideways_ang": 0.0, "neighbours_ang": "2 Li at 1.880, 2 Li at 1.996, 2 Li at 2.030", "bader_charge_e": -0.91}], "structure": {"cell_ang": [[2.821, 0.0, 0.0], [0.0, 3.989, 0.0], [0.0, 0.0, 26.6]], "atoms_ang": ["Li 1.410 1.995 6.399", "F -1.410 -3.989 6.285", "Li 2.821 3.989 7.582", "F 0.000 -1.995 7.642", "Li 4.231 5.984 9.101", "F 1.410 0.000 9.076", "Li 5.642 7.979 10.477", "F 2.821 1.995 10.481", "Li 7.052 9.974 11.892", "F 4.231 3.989 11.892", "Li 8.463 11.968 13.302", "F 5.642 5.984 13.302", "Li 9.873 13.963 14.713", "F 7.052 7.979 14.713", "Li 11.284 15.958 16.128", "F 8.463 9.974 16.123", "Li 12.694 17.952 17.504", "F 9.873 11.968 17.529", "Li 14.105 19.947 19.023", "F 11.284 13.963 18.963", "Li 15.515 21.942 20.205", "F 12.694 15.958 20.320"]}}, "slab_in_the_wider_cell_r2SCAN": {"cell": "3.99 × 5.64 Å", "sort": "a stepped cut, which shares the atoms otherwise between the sides", "slab_gap_eV": 7.54, "ionisation_energy_of_the_highest_filled_level_which_may_be_a_surface_state_eV": 8.08, "outermost_atoms_of_either_face": [{"element": "F", "depth_ang": 0.0, "neighbours_ang": "2 Li at 1.916, 2 Li at 1.997", "bader_charge_e": -0.92}, {"element": "Li", "depth_ang": 0.1, "neighbours_ang": "2 F at 1.868, 2 F at 1.997", "bader_charge_e": 0.92}, {"element": "F", "depth_ang": 1.37, "neighbours_ang": "1 Li at 1.867, 1 Li at 1.931, 3 Li at 1.993", "bader_charge_e": -0.91}, {"element": "Li", "depth_ang": 1.39, "neighbours_ang": "1 F at 1.917, 1 F at 1.932, 1 F at 1.976, 2 F at 1.996", "bader_charge_e": 0.91}, {"element": "Li", "depth_ang": 1.4, "neighbours_ang": "1 F at 1.915, 1 F at 1.932, 1 F at 1.973, 2 F at 1.996", "bader_charge_e": 0.91}], "structure": {"cell_ang": [[0.0, 3.989, 0.0], [-5.642, 0.0, 0.0], [0.0, 0.0, 28.0]], "atoms_ang": ["Li 1.412 -1.994 6.415", "F 0.032 -1.994 7.676", "Li 5.739 -3.989 7.704", "F 1.414 0.000 6.311", "Li 2.725 -3.989 7.707", "F 1.409 -3.989 9.122", "Li 7.051 -5.984 9.110", "F 2.787 -1.994 7.678", "Li 4.230 -5.984 8.962", "F 2.830 -5.984 10.484", "Li 8.473 -7.979 10.488", "F 4.232 -3.989 8.981", "Li 5.627 -7.979 10.484", "F 4.231 -7.979 11.881", "Li 9.875 -9.973 11.883", "F 5.631 -5.984 10.483", "Li 7.053 -9.973 11.897", "F 5.642 -9.973 13.302", "Li 11.284 -11.968 13.302", "F 7.052 -7.979 11.899", "Li 8.463 -11.968 13.302", "F 7.053 -11.968 14.713", "Li 12.695 -13.963 14.713", "F 8.463 -9.973 13.302", "Li 9.874 -13.963 14.713", "F 8.465 -13.963 16.116", "Li 14.106 -15.957 16.118", "F 9.874 -11.968 14.713", "Li 11.284 -15.957 16.132", "F 9.885 -15.957 17.532", "Li 15.531 -17.952 17.530", "F 11.285 -13.963 16.134", "Li 12.685 -17.952 17.527", "F 11.285 -17.952 19.034", "Li 16.928 -19.947 19.053", "F 12.687 -15.957 17.531", "Li 14.107 -19.947 18.905", "F 12.729 -19.947 20.337", "Li 18.433 -21.942 20.308", "F 14.107 -17.952 18.893", "Li 15.419 -21.942 20.311", "F 14.102 -21.942 21.704", "Li 19.746 -23.936 21.600", "F 15.484 -19.947 20.339"]}}, "run_times": ["r²SCAN relaxation of the crystal, in VASP (2 atoms): 60 s on 16 vCPUs (AMD EPYC).", "a search of cuts and their faces on the learned potential PET-MAD (22 atoms): 103 s on 16 vCPUs (AMD EPYC).", "r²SCAN relaxation of a slab, in VASP (22 atoms): 411 s on 16 vCPUs (Intel Xeon).", "r²SCAN relaxation of a slab, from a shake, in VASP (22 atoms): 2,043 s on 16 vCPUs (Intel Xeon).", "r²SCAN single point of the closed cell, in VASP, 2 runs (22 atoms): 70 to 122 s each on 16 vCPUs (AMD EPYC, Intel Xeon).", "r²SCAN single point of a slab, in VASP, 3 runs (22 atoms): 105 to 349 s each on 16 vCPUs (AMD EPYC, Intel Xeon).", "r²SCAN single point of a partly opened cut, in VASP, 11 runs (22 atoms): 138 to 363 s each on 16 vCPUs (AMD EPYC, Intel Xeon).", "PBEsol relaxation of the crystal, in VASP (2 atoms): 10 s on 16 vCPUs (AMD EPYC).", "PBEsol single point of the closed cell, in VASP (22 atoms): 44 s on 16 vCPUs (Intel Xeon).", "PBEsol single point of a slab, in VASP, 2 runs (22 atoms): 115 to 137 s each on 16 vCPUs (AMD EPYC).", "PBEsol single point of a partly opened cut, in VASP (22 atoms): 119 s on 16 vCPUs (AMD EPYC).", "r²SCAN+rVV10 single point of the closed cell, in VASP (22 atoms): 147 s on 16 vCPUs (Intel Xeon).", "r²SCAN+rVV10 single point of a slab, in VASP, 2 runs (22 atoms): 340 to 383 s each on 16 vCPUs (AMD EPYC).", "r²SCAN+rVV10 single point of a partly opened cut, in VASP (22 atoms): 178 s on 16 vCPUs (AMD EPYC).", "HSE06 single point of the closed cell, in VASP (22 atoms): 690 s on 32 vCPUs (AMD EPYC).", "HSE06 single point of a slab, in VASP, 3 runs (22 to 44 atoms): 1,218 to 3,298 s each on 32 vCPUs (AMD EPYC).", "a search of faces in a wider cell on the learned potential PET-MAD, 8 runs (44 to 88 atoms): 722 to 6,968 s each on 16 vCPUs (AMD EPYC, Intel Xeon).", "r²SCAN relaxation of a slab, in VASP, 2 runs (44 atoms): 487 to 805 s each on 32 vCPUs (AMD EPYC).", "r²SCAN relaxation of a slab, from a shake, in VASP (44 atoms): 7,124 s on 32 vCPUs (AMD EPYC).", "r²SCAN single point of a slab, in VASP, 4 runs (44 atoms): 246 to 544 s each on 32 vCPUs (AMD EPYC).", "PBEsol single point of a slab, in VASP, 2 runs (44 atoms): 186 to 1,137 s each on 32 vCPUs (AMD EPYC, Intel Xeon).", "r²SCAN+rVV10 single point of a slab, in VASP, 2 runs (44 atoms): 294 to 315 s each on 32 vCPUs (AMD EPYC).", "r²SCAN phonons and stiffness of the unstrained crystal, in VASP (32 atoms): 266 s on 32 vCPUs (Intel Xeon)."]}